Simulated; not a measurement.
{"formula": "La2Rh2Ir5", "space_group": "R-3m", "property": "Bader charges", "method": {"name": "r²SCAN, with Bader's analysis of the density", "program": "our DFT code", "known_error": "In our tests on over 100 crystals, our DFT code's and VASP's mean charges of an element differed by 0.01 e in the median, and by about 0.3 e at most, in perchlorates, where our DFT code's match a calculation with all the electrons."}, "notes": ["Sites are numbered by element in the order of the structure's list, and are given only where an element's atoms differ by 0.05 e or more.", "A Bader charge is not an oxidation state: in a salt it's usually smaller, and in an alloy it also counts how the atoms share the space.", "Our own script averages the atoms' charges, and gives any maximum of the density on a bond between two like atoms of a non-metal or metalloid to those atoms.", "Electrons between the atoms, as in an electride, count as an atom's unless the density has a maximum there.", "The values leave out spin–orbit coupling."], "values": {"mean_charges_e": {"La": 1.59, "Rh": -0.19, "Ir": -0.56}, "charges_of_unlike_sites_e": {"La1": 1.53, "La2": 1.66, "Ir1": -0.72, "Ir2": -0.5, "Ir3": -0.57}, "mean_basin_volumes_Å3": {"La": 19.1, "Rh": 15.5, "Ir": 18.8}}, "structure": {"cell": {"a": 5.339, "c": 39.585}, "sites": [["La", "6c", 0, 0, 0.3526], ["La", "6c", 0, 0, 0.4497], ["Rh", "6c", 0, 0, 0.1117], ["Rh", "6c", 0, 0, 0.2219], ["Ir", "3a", 0, 0, 0], ["Ir", "9d", 0.5, 0, 0.5], ["Ir", "18h", 0.1662, 0.8338, 0.9421]], "relaxed_in": "r²SCAN", "starting_structure": "a guess, made by putting other elements into another crystal's structure, and relaxing or resizing it with learned potentials"}, "ground_state": {"method": "r²SCAN", "program": "our DFT code", "energy_above_hull_meV_per_atom": 0, "magnetic_order": "none"}, "run_times": {"this_property": ["Our DFT code, r²SCAN single point with Bader charges (18 atoms, 392 k-points): 34 s on 16 vCPUs (Intel Xeon)."]}}